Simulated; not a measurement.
{"material": "amorphous Si₆₈Al₃₂ oxide", "family": "silicate, aluminate and oxynitride glasses", "design": {"Al": 32, "Mg": 0, "Sr": 0, "La": 0, "Y": 0, "Sc": 0, "Ta": 0, "Ti": 0, "nitrogen": 0}, "nominal_atomic_percent": {"Si": 23.94, "Al": 11.27, "O": 64.79}, "method": "One small cell of this glass, which a learned potential quenched from the melt. r²SCAN in the DFT code relaxed the atoms without spin, in a cell whose volume the potential had set, and HSE06 was run on the result. A gap lies between a cell's highest filled and lowest empty levels at Γ, so tail and defect states count. The formation energy is from the elements' crystals and O₂ and N₂ molecules, with no correction. The quench is many orders of magnitude faster than any real melt's, and the glass has no hydrogen or pores, so a deposited film may be denser or lighter. This composition may crystallise or unmix when it is really melted.", "check_against_measurements": "None of these values has been checked against measurements.", "atoms_in_the_cell": {"Al": 10, "O": 53, "Si": 19}, "shows_crystalline_order": false, "formation_energy_ev_per_atom": -2.966, "r2scan_gap_ev": 4.926, "hse06_gap_ev": 6.033, "relaxation": {"converged": true, "steps": 10, "energy_change_ev": -0.093, "largest_force_left_ev_per_angstrom": 0.05}, "structure_from_the_learned_potential": {"cubic_cell_side_angstrom": 10.522, "positions_angstrom": {"Al": [[0.168, 7.15, 2.972], [5.095, 6.918, 2.675], [8.178, 4.673, 10.165], [3.473, 3.887, 3.361], [8.646, 7.376, 0.691], [4.276, 3.916, 6.041], [4.022, 6.834, 4.979], [5.669, 6.824, 10.228], [1.82, 3.62, 0.544], [2.72, 6.13, 1.535]], "O": [[2.724, 3.023, 9.739], [1.48, 5.474, 0.264], [10.16, 7.377, 10.372], [5.878, 8.482, 9.996], [6.938, 1.85, 4.203], [2.005, 0.44, 4.65], [4.583, 10.395, 8.877], [6.457, 3.431, 6.289], [7.321, 3.757, 8.949], [4.908, 7.967, 4.051], [3.724, 5.916, 3.391], [2.733, 4.293, 5.033], [7.423, 6.332, 10.418], [0.605, 2.456, 0.999], [6.61, 6.175, 2.5], [10.439, 1.23, 3.221], [5.193, 6.123, 8.713], [0.963, 2.937, 7.843], [1.289, 6.557, 8.418], [7.722, 4.396, 3.978], [0.34, 2.466, 5.389], [2.952, 10.077, 2.332], [0.454, 8.318, 6.65], [2.799, 8.691, 7.798], [0.591, 10.23, 1.216], [2.27, 0.758, 8.384], [2.571, 9.308, 10.313], [7.002, 9.911, 7.984], [9.781, 4.972, 9.485], [10.185, 8.297, 4.13], [2.867, 4.347, 1.78], [8.484, 8.497, 6.232], [2.38, 6.759, 5.915], [8.855, 0.996, 1.217], [6.769, 10.42, 2.606], [9.147, 6.412, 2.285], [10.072, 10.512, 5.534], [4.643, 0.428, 4.14], [6.688, 10.056, 5.331], [8.976, 3.463, 6.908], [3.107, 2.199, 3.059], [7.32, 5.643, 7.126], [1.024, 5.843, 3.731], [8.088, 4.216, 1.334], [4.793, 5.68, 6.175], [1.642, 7.757, 1.874], [3.594, 2.894, 7.235], [4.374, 6.749, 1.009], [5.963, 7.876, 6.745], [0.428, 4.954, 6.195], [5.039, 3.681, 4.344], [6.712, 0.334, 10.477], [8.229, 8.952, 1.098]], "Si": [[7.9, 5.239, 2.544], [6.642, 3.353, 4.621], [1.94, 9.351, 1.293], [6.242, 0.371, 4.044], [7.036, 9.112, 6.57], [5.863, 6.355, 7.287], [3.18, 0.677, 3.517], [1.549, 5.422, 5.17], [6.062, 9.908, 9.33], [0.371, 6.109, 9.716], [9.91, 8.896, 5.585], [7.65, 10.43, 1.229], [1.715, 7.612, 7.291], [0.035, 3.419, 6.637], [10.416, 1.158, 1.61], [3.038, 9.934, 8.866], [2.453, 2.401, 8.294], [7.57, 4.039, 7.404], [0.476, 1.025, 4.701]]}}, "structure_relaxed_by_dft": {"cubic_cell_side_angstrom": 10.522, "positions_angstrom": {"Al": [[0.154, 7.15, 2.976], [5.082, 6.91, 2.703], [8.157, 4.63, 10.171], [3.479, 3.925, 3.359], [8.626, 7.375, 0.673], [4.288, 3.876, 6.058], [4.074, 6.803, 5.001], [5.679, 6.812, 10.228], [1.814, 3.593, 0.559], [2.678, 6.161, 1.38]], "O": [[2.771, 3.0, 9.788], [1.472, 5.47, 0.172], [10.144, 7.382, 10.355], [5.9, 8.465, 9.984], [6.978, 1.833, 4.203], [2.011, 0.459, 4.621], [4.583, 10.39, 8.895], [6.48, 3.406, 6.299], [7.311, 3.705, 8.954], [4.849, 7.992, 4.048], [3.873, 5.811, 3.482], [2.723, 4.273, 5.06], [7.421, 6.301, 10.41], [0.568, 2.458, 0.966], [6.632, 6.242, 2.484], [10.447, 1.285, 3.224], [5.195, 6.115, 8.716], [0.991, 2.978, 7.904], [1.226, 6.581, 8.376], [7.664, 4.402, 3.966], [0.411, 2.474, 5.425], [2.955, 10.108, 2.315], [0.485, 8.364, 6.594], [2.798, 8.696, 7.815], [0.572, 10.24, 1.243], [2.269, 0.763, 8.405], [2.561, 9.313, 10.323], [6.985, 9.891, 7.969], [9.748, 4.961, 9.471], [10.175, 8.338, 4.088], [2.795, 4.425, 1.802], [8.5, 8.517, 6.221], [2.408, 6.757, 5.929], [8.828, 1.006, 1.24], [6.725, 10.414, 2.581], [9.167, 6.389, 2.262], [10.065, 0.021, 5.514], [4.636, 0.504, 4.123], [6.663, 10.033, 5.31], [9.002, 3.44, 6.92], [3.07, 2.243, 3.01], [7.344, 5.616, 7.163], [1.025, 5.873, 3.771], [8.059, 4.193, 1.347], [4.822, 5.645, 6.197], [1.642, 7.75, 1.859], [3.608, 2.883, 7.269], [4.367, 6.746, 1.024], [5.99, 7.841, 6.731], [0.437, 4.954, 6.218], [5.026, 3.591, 4.382], [6.73, 0.32, 10.457], [8.221, 8.941, 1.131]], "Si": [[7.883, 5.243, 2.539], [6.639, 3.322, 4.63], [1.928, 9.381, 1.297], [6.234, 0.38, 4.029], [7.034, 9.103, 6.555], [5.894, 6.331, 7.304], [3.172, 0.723, 3.489], [1.562, 5.416, 5.194], [6.067, 9.893, 9.328], [0.325, 6.112, 9.672], [9.911, 8.935, 5.55], [7.641, 10.424, 1.226], [1.708, 7.642, 7.275], [0.069, 3.418, 6.674], [10.389, 1.17, 1.619], [3.04, 9.944, 8.882], [2.475, 2.403, 8.335], [7.585, 4.011, 7.419], [0.491, 1.044, 4.693]]}}, "run_times": ["a learned potential's quench at 7 K/ps in LAMMPS, 4 melts to a run, 4 runs (398 to 403 atoms): 2,748 to 2,830 s each on 4 vCPUs (Intel Xeon).", "a learned potential's quench of 6 small cells in LAMMPS (82 atoms): 259 s on 4 vCPUs (AMD EPYC).", "r²SCAN relaxation, 6 runs (77 to 82 atoms): 16 to 92 s each on 16 vCPUs (AMD EPYC, Intel Xeon).", "r²SCAN single point, 6 runs (77 to 82 atoms): 5 to 17 s each on 16 vCPUs (AMD EPYC, Intel Xeon).", "HSE06 single point, 6 runs (77 to 82 atoms): 21 to 42 s each on 16 vCPUs (AMD EPYC, Intel Xeon)."]}